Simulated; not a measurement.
{"material": "I4/mcm W₅Si₃(110) on I-42d AgInSe₂(110)", "family": "metals on semiconductors and insulators", "design": {"substrate": "AgInSe2", "film": "W5Si3", "fit": 1}, "method": "One abrupt interface between two stoichiometric slabs in vacuum, at 0 K, with the film strained to the substrate. Indices are on the axes of each space group's standard setting. Each crystal was relaxed beforehand in r²SCAN+rVV10 in VASP. The learned potential PET-MAD ranked its faces and endings, and with D3 chose the arrangement, and but for magnetic metals and some other magnets set the film's thinning and inner displacements and each slab's far face, which DFT holds as they are. r²SCAN+rVV10 in our DFT code (PAW, 480 eV, dipole correction) relaxed up to 6 Å on each side of the interface, and the same atoms of each slab alone, for up to three pairs of endings. The values are those of the pair with the highest work of separation less the cost of its two cuts, which is the potential's less what the bare slabs gain in DFT. Band edges are those of the unstrained bulk crystals in HSE06, plus any spin–orbit shift from r²SCAN in VASP, lined up by the atoms' potentials in each slab's middle, and followed to the interface along any field there.", "check_against_measurements": {"summary": "The barriers were compared with published measurements on 249 pairs, whatever face was measured and with a pair's two barriers related by its measured gap, and were 0.45 eV off for electrons and 0.53 for holes (root mean square), with the largest misses on wide gaps. Their differences between two substrates under one metal beat predicting none, though for electrons only narrowly without the gaps of over 5 eV, but those between two metals on one substrate didn't: they were 0.44 eV off against 0.38, though 70% of those measured at 0.2 eV or more had the right sign. The works were compared with those of 62 pairs, mostly from liquid drops on ceramics or glass and then raised by 28% (the median by which the solid metals' calculated surface energies exceed their liquids' measured surface tensions), and were 0.76 J/m² too high on average, most of all on nitrides, SiC and diamond, and their differences were worse than predicting none (1.04 against 0.54 J/m²). The dipole is unchecked. Where two metals' barriers were calculated to differ by 0.65 eV or more, the measured difference was typically a third of that, so a ranking of metals is the calculation's, and may not hold in real contacts. The 25 electron barriers that were calculated at 0.6 eV or less, with 1.5 eV or more for holes, were 0.5 eV too low on average. About a fifth of the library was added after this comparison: most of its magnets, ordered alloys and semimetals, every crystal of over 24 atoms, and those with Pr, Nd or a noble gas. Eleven electron barriers with those metals, seven of them Cr's, were then 0.77 eV off, or 0.43 without Cr on BN, which was 2.2 eV too low. Three more were stopped unfinished.", "properties": {"electron barrier": {"bar": "missed, with an error in a change of substrate of 0.63 eV, against a bar of 0.40 and 1.31 for predicting no change", "least_change_taken_as_resolved": "0.65 eV"}, "hole barrier": {"bar": "missed, with an error in a change of substrate of 0.80 eV, against a bar of 0.40 and 1.71 for predicting no change", "least_change_taken_as_resolved": "0.8 eV"}}, "failed": {"a barrier's change between two metals on one substrate": "an error of 0.44 eV, against a bar of 0.40 and 0.38 for predicting no change", "work of separation": "an error in a change of 1.04 J/m², against a bar of 0.45 and 0.54 for predicting no change"}}, "known_limit": "Against measurements of liquid metals on crystals with a gap, this method's works of separation did worse than predicting no change. They are those of ideal, clean faces, and can be many times the measured ones, above all on diamond, SiC and nitrides. Our DFT code often warns that a k-mesh, which is shifted off Γ, lacks the crystal's symmetry. For 107 bulk crystals with that warning, the HSE06 gaps were within 0.1 eV of VASP's. Its effect on the slabs is untested.", "warnings": ["Nothing tests how far the two crystals would react in time, or whether this interface could be grown. Other faces, endings or oxygen contents can give very different values."], "caution": "Some of these results are doubtful; see the notes after them.", "substrate": {"formula": "AgInSe2", "space_group": "I-42d", "lattice_lengths_A": [6.128, 6.128, 11.779], "face": "(110)", "cells_in_the_ending": 1, "outer_planes_before_relaxing": "AgInSe₂, AgInSe₂ at 2.2 Å", "on_the_relaxed_bare_face": "each element's outermost atom lies at a depth of 0.0 Å for Se, 1.1 Å for In and 1.2 Å for Ag", "hse06_gap_eV": 0.88, "r2scan_rvv10_gap_without_spin_orbit_coupling_eV": 0.36, "spin_orbit_coupling_included": true, "bare_ionisation_energy_eV": 5.91, "bare_electron_affinity_eV": 5.03}, "film": {"formula": "W5Si3", "space_group": "I4/mcm", "lattice_lengths_A": [9.595, 9.595, 4.925], "face": "(110)", "cells_in_the_ending": 1, "outer_planes_before_relaxing": "W₂Si, W₂ at 1.0 Å, W₂Si₂ at 2.4 Å", "on_the_relaxed_bare_face": "each element's outermost atom lies at a depth of 0.0 Å for Si and 0.3 Å for W", "note": "The lattice lengths are the unstrained crystal's, and the bare levels the strained film's.", "bare_work_function_eV": 4.64}, "fit": "3 cells of W₅Si₃(110) on 2 of AgInSe₂(110), with [1-1-1] along [1-11], in 102.1 Å² and 184 atoms; the film is strained by +3.7% and −1.8% in the plane and −0.7% along its normal", "values": {"electron_barrier_eV": -0.37, "hole_barrier_eV": 1.25, "work_of_separation_J_per_m2": 2.12, "shortest_distance_across_A": 2.48, "interface_dipole_eV": -0.02}, "standard_errors": {"electron_barrier_eV": 0.37, "hole_barrier_eV": 0.37, "interface_dipole_eV": 0.37}, "definitions": {"electron_barrier_eV": "The substrate's conduction edge less the Fermi level.", "hole_barrier_eV": "The Fermi level less the substrate's valence edge.", "work_of_separation_J_per_m2": "The energy to part the interface into two relaxed slabs, with the film still strained.", "shortest_distance_across_A": "The shortest distance between an atom of the substrate and one of the film.", "interface_dipole_eV": "How far joining raises the film's levels against the substrate's, from where a common vacuum level puts them.", "standard_errors": "Rough allowances for tied endings, a field in a slab, charge in r²SCAN's bands or a semimetal's gap on the k-mesh. They aren't statistical, and leave out the method's own error."}, "search": ["the learned potential PET-MAD, with D3's dispersion, relaxed 30 placings of 3 pairs of endings, and has a work of separation of 2.19 J/m² for this one", "AgInSe₂ ends, before relaxing and in one cell of its face, in AgInSe₂, AgInSe₂ at 2.2 Å", "W₅Si₃ ends, before relaxing and in one cell of its face, in W₂Si, W₂ at 1.0 Å, W₂Si₂ at 2.4 Å"], "other_endings": ["in the same DFT with W₅Si₃ ending in Si, W₂Si at 1.0 Å, W₂ at 2.0 Å (the cut goes through a plane of Si₂, and leaves it partly filled, with Si), which ranks 0.78 J/m² behind: electron barrier −0.13 eV, hole barrier 1.01 eV, dipole +0.06 eV and work of separation 1.40 J/m², with a bare work function of 4.96 eV for W₅Si₃ and Si–Se nearest across (its joined cell's furthest atom, of Se, moved 1.69 Å; less sure, for charge in r²SCAN's own bands, a negative barrier, a rearranged joined cell and the start of a reaction or of mixing)", "in the same DFT with W₅Si₃ ending in Si₂, W₂Si at 1.0 Å, W₂ at 2.0 Å, which ranks 1.05 J/m² behind: electron barrier −0.15 eV, hole barrier 1.04 eV, dipole −0.04 eV and work of separation 1.08 J/m², with a bare work function of 4.84 eV for W₅Si₃ and Si–Se nearest across (its joined cell's furthest atom, of In, moved 2.91 Å; less sure, for charge in r²SCAN's own bands, a negative barrier and a rearranged joined cell)"], "bonding": "shortest distance across 2.48 Å (Si–Ag, the film's atom first); contacts within 1.17 times their covalent radii and 0.7 Å of both atoms' shortest: Si–Ag 2.0 per nm² at 2.48–2.51 Å, W–Se 11.8 per nm² at 2.60–2.86 Å, W–In 7.8 per nm² at 2.72–3.38 Å, W–Ag 3.9 per nm² at 2.86–3.10 Å", "structure": {"cell_A": [[7.312, 0.0, 0.0], [2.96, 13.962, 0.0], [0.0, 0.0, 50.4]], "symbols": "Se Ag In Se Se Ag In Se Se Ag In Se Se Ag In Se Se Ag In Se Se Ag In Se Se Ag In Se Se Ag In Se Se Ag In Se Se Ag In Se Se Ag In Se Se Ag In Se Se Ag In Se Se Ag In Se Se Ag In Se Se Ag In Se Se Ag In Se Se Ag In Se Se Ag In Se Se Ag In Se Se Ag In Se Se Ag In Se Si Si W W Si W W W W Si Si W W Si W W Si Si W W Si W W W W Si Si W W Si W W Si Si W W Si W W W W Si Si W W Si W W Si Si W W Si W W W W Si Si W W Si W W Si Si W W Si W W W W Si Si W W Si W W Si Si W W Si W W W W Si Si W W Si W W", "substrate_atoms": 88, "positions_from_the_learned_potential_A": [[2.7, 6.18, 6.96], [2.33, 3.94, 8.13], [6.84, 0.23, 8.09], [7.33, 2.69, 7.5], [6.46, 6.19, 9.63], [6.96, 13.77, 9.33], [6.21, 3.61, 9.64], [3.83, 2.53, 9.71], [7.41, 2.65, 11.76], [7.29, 0.0, 11.78], [2.56, 3.46, 11.78], [2.64, 6.07, 11.77], [3.74, 2.6, 13.92], [6.22, 3.49, 13.94], [3.66, 0.0, 13.94], [6.34, 6.13, 13.97], [2.68, 6.13, 16.09], [2.57, 3.49, 16.11], [7.31, 0.0, 16.11], [7.4, 2.6, 16.13], [6.31, 6.09, 18.26], [3.66, 0.0, 18.28], [6.22, 3.49, 18.28], [3.77, 2.64, 18.3], [7.42, 2.64, 20.42], [7.31, 0.0, 20.44], [2.57, 3.49, 20.44], [2.65, 6.09, 20.47], [3.74, 2.6, 22.59], [6.22, 3.49, 22.61], [3.66, 0.0, 22.61], [6.34, 6.13, 22.63], [2.63, 6.29, 24.87], [2.54, 3.71, 24.6], [10.21, 13.93, 24.71], [7.48, 2.55, 24.72], [6.27, 6.09, 26.8], [3.75, 0.13, 27.42], [5.98, 3.54, 26.53], [3.56, 2.7, 26.88], [7.23, 3.14, 28.86], [0.77, 0.32, 28.76], [3.41, 3.04, 29.47], [2.28, 6.39, 29.71], [7.83, 13.17, 6.96], [7.46, 10.92, 8.13], [4.67, 7.22, 8.09], [5.16, 9.67, 7.5], [4.28, 13.17, 9.63], [1.83, 6.79, 9.33], [4.03, 10.59, 9.64], [8.97, 9.51, 9.71], [5.23, 9.63, 11.76], [5.12, 6.99, 11.78], [7.7, 10.44, 11.78], [7.78, 13.05, 11.77], [8.88, 9.58, 13.92], [4.05, 10.47, 13.94], [8.79, 6.98, 13.94], [4.16, 13.11, 13.97], [7.82, 13.11, 16.09], [7.7, 10.47, 16.11], [5.14, 6.98, 16.11], [5.22, 9.58, 16.13], [4.13, 13.07, 18.26], [8.79, 6.98, 18.28], [4.05, 10.47, 18.28], [8.9, 9.62, 18.3], [5.25, 9.62, 20.42], [5.14, 6.98, 20.44], [7.7, 10.47, 20.44], [7.79, 13.07, 20.47], [8.88, 9.58, 22.59], [4.05, 10.47, 22.61], [8.79, 6.98, 22.61], [4.16, 13.11, 22.63], [7.74, 13.27, 24.92], [7.73, 10.68, 24.66], [5.1, 7.1, 24.69], [5.3, 9.65, 24.78], [4.35, 13.0, 26.68], [8.72, 7.17, 27.09], [4.12, 10.4, 26.98], [8.9, 9.8, 26.95], [5.3, 8.79, 28.78], [4.91, 5.63, 29.0], [8.72, 10.08, 29.5], [7.67, 13.33, 29.86], [3.96, 1.66, 43.42], [3.23, 3.99, 43.44], [7.47, 6.78, 42.34], [4.86, 5.85, 42.34], [6.89, 3.99, 42.35], [4.63, 3.2, 41.41], [1.82, 4.77, 41.41], [5.8, 7.48, 39.98], [6.52, 5.15, 39.98], [8.4, 7.09, 40.03], [3.92, 5.53, 40.03], [1.89, 4.81, 38.67], [4.57, 3.17, 38.67], [6.89, 3.99, 37.75], [4.83, 5.84, 37.65], [7.49, 6.78, 37.65], [3.23, 3.99, 36.65], [3.95, 1.66, 36.65], [8.22, 4.46, 35.65], [5.55, 3.52, 35.65], [6.16, 6.3, 35.58], [3.85, 5.5, 34.6], [8.46, 7.13, 34.63], [6.55, 5.16, 33.31], [5.76, 7.47, 33.33], [1.83, 4.8, 33.26], [4.63, 3.24, 33.27], [8.39, 7.16, 31.89], [3.91, 5.53, 31.87], [6.23, 6.33, 30.98], [5.74, 3.54, 31.0], [0.94, 4.4, 30.96], [2.51, 6.32, 43.42], [9.09, 8.64, 43.44], [6.02, 11.43, 42.34], [3.41, 10.5, 42.34], [5.44, 8.64, 42.35], [3.18, 7.86, 41.41], [7.69, 9.42, 41.41], [4.35, 12.13, 39.98], [5.07, 9.8, 39.98], [6.95, 11.74, 40.03], [2.47, 10.19, 40.03], [7.75, 9.46, 38.67], [3.12, 7.82, 38.67], [5.44, 8.64, 37.75], [3.38, 10.5, 37.65], [6.04, 11.44, 37.65], [9.09, 8.64, 36.65], [2.5, 6.31, 36.65], [6.76, 9.11, 35.66], [4.1, 8.16, 35.66], [4.72, 10.95, 35.61], [2.42, 10.15, 34.66], [7.02, 11.77, 34.61], [5.07, 9.8, 33.36], [4.36, 12.13, 33.4], [7.7, 9.4, 33.3], [3.16, 7.85, 33.29], [6.99, 11.67, 31.87], [2.5, 10.16, 31.97], [4.68, 11.06, 30.98], [4.08, 8.17, 30.97], [6.58, 9.08, 31.03], [8.37, 10.97, 43.42], [7.64, 13.3, 43.44], [1.6, 2.12, 42.34], [6.31, 1.19, 42.34], [3.99, 13.3, 42.35], [9.05, 12.51, 41.41], [3.27, 0.11, 41.41], [7.25, 2.82, 39.98], [0.66, 0.5, 39.98], [2.54, 2.43, 40.03], [5.37, 0.88, 40.03], [3.34, 0.15, 38.67], [8.98, 12.47, 38.67], [3.99, 13.3, 37.75], [6.28, 1.19, 37.65], [1.63, 2.13, 37.65], [7.64, 13.29, 36.65], [8.37, 10.97, 36.65], [5.32, 13.77, 35.67], [9.96, 12.82, 35.66], [7.6, 1.67, 35.59], [5.3, 0.86, 34.62], [2.6, 2.48, 34.64], [0.65, 0.49, 33.35], [7.26, 2.82, 33.33], [3.28, 0.09, 33.3], [9.05, 12.51, 33.28], [2.52, 2.42, 31.97], [5.33, 0.98, 31.89], [7.64, 1.55, 30.95], [2.73, 12.82, 31.05], [5.25, 13.69, 31.08]], "relaxed_positions_A": [[2.7, 6.18, 6.96], [2.33, 3.94, 8.13], [6.84, 0.23, 8.09], [7.33, 2.69, 7.5], [6.46, 6.19, 9.63], [6.96, 13.77, 9.33], [6.21, 3.61, 9.64], [3.83, 2.53, 9.71], [7.41, 2.65, 11.76], [7.29, 0.0, 11.78], [2.56, 3.46, 11.78], [2.64, 6.07, 11.77], [3.74, 2.6, 13.92], [6.22, 3.49, 13.94], [3.66, 0.0, 13.94], [6.34, 6.13, 13.97], [2.68, 6.13, 16.09], [2.57, 3.49, 16.11], [7.31, 0.0, 16.11], [7.4, 2.6, 16.13], [6.31, 6.09, 18.26], [3.66, 0.0, 18.28], [6.22, 3.49, 18.28], [3.77, 2.64, 18.3], [7.42, 2.64, 20.42], [7.31, 0.0, 20.44], [2.57, 3.49, 20.44], [2.65, 6.09, 20.47], [3.74, 2.6, 22.59], [6.22, 3.49, 22.61], [3.66, 0.0, 22.61], [6.34, 6.13, 22.63], [2.62, 6.29, 24.86], [2.57, 3.71, 24.66], [10.27, 13.92, 24.75], [7.49, 2.54, 24.7], [6.3, 6.08, 26.75], [3.86, 0.04, 27.26], [6.0, 3.52, 26.54], [3.59, 2.65, 26.91], [7.26, 3.16, 28.84], [0.75, 0.42, 28.81], [3.47, 3.11, 29.49], [2.33, 6.4, 29.7], [7.83, 13.17, 6.96], [7.46, 10.92, 8.13], [4.67, 7.22, 8.09], [5.16, 9.67, 7.5], [4.28, 13.17, 9.63], [1.83, 6.79, 9.33], [4.03, 10.59, 9.64], [8.97, 9.51, 9.71], [5.23, 9.63, 11.76], [5.12, 6.99, 11.78], [7.7, 10.44, 11.78], [7.78, 13.05, 11.77], [8.88, 9.58, 13.92], [4.05, 10.47, 13.94], [8.79, 6.98, 13.94], [4.16, 13.11, 13.97], [7.82, 13.11, 16.09], [7.7, 10.47, 16.11], [5.14, 6.98, 16.11], [5.22, 9.58, 16.13], [4.13, 13.07, 18.26], [8.79, 6.98, 18.28], [4.05, 10.47, 18.28], [8.9, 9.62, 18.3], [5.25, 9.62, 20.42], [5.14, 6.98, 20.44], [7.7, 10.47, 20.44], [7.79, 13.07, 20.47], [8.88, 9.58, 22.59], [4.05, 10.47, 22.61], [8.79, 6.98, 22.61], [4.16, 13.11, 22.63], [7.79, 13.18, 24.84], [7.68, 10.55, 24.72], [5.1, 7.12, 24.7], [5.21, 9.69, 24.83], [4.34, 13.03, 26.76], [8.73, 7.2, 27.15], [4.12, 10.42, 27.14], [8.9, 9.83, 27.0], [5.31, 8.72, 28.79], [4.95, 5.61, 28.98], [8.59, 10.29, 29.53], [7.63, 13.38, 29.8], [3.97, 1.65, 43.44], [3.24, 3.97, 43.46], [7.47, 6.76, 42.36], [4.87, 5.83, 42.36], [6.89, 3.98, 42.37], [4.64, 3.19, 41.43], [1.83, 4.75, 41.43], [5.81, 7.46, 39.99], [6.52, 5.14, 39.99], [8.41, 7.07, 40.05], [3.92, 5.52, 40.05], [1.89, 4.79, 38.69], [4.58, 3.15, 38.69], [6.89, 3.97, 37.76], [4.84, 5.83, 37.67], [7.5, 6.77, 37.67], [3.24, 3.97, 36.67], [3.96, 1.65, 36.67], [8.21, 4.43, 35.67], [5.56, 3.53, 35.65], [6.17, 6.3, 35.57], [3.84, 5.46, 34.59], [8.48, 7.14, 34.62], [6.58, 5.15, 33.29], [5.74, 7.44, 33.3], [1.82, 4.78, 33.28], [4.67, 3.23, 33.26], [8.42, 7.19, 31.88], [3.91, 5.45, 31.89], [6.23, 6.31, 30.99], [5.79, 3.54, 30.99], [1.03, 4.39, 30.96], [2.52, 6.3, 43.44], [9.1, 8.63, 43.46], [6.02, 11.42, 42.36], [3.42, 10.49, 42.36], [5.44, 8.63, 42.37], [3.19, 7.84, 41.43], [7.69, 9.41, 41.43], [4.36, 12.12, 39.99], [5.07, 9.79, 39.99], [6.96, 11.73, 40.05], [2.47, 10.18, 40.05], [7.75, 9.45, 38.69], [3.13, 7.81, 38.69], [5.44, 8.63, 37.76], [3.38, 10.48, 37.67], [6.04, 11.42, 37.67], [9.1, 8.63, 36.67], [2.51, 6.3, 36.67], [6.78, 9.09, 35.65], [4.12, 8.15, 35.67], [4.74, 10.95, 35.6], [2.42, 10.12, 34.65], [7.06, 11.79, 34.6], [5.13, 9.81, 33.35], [4.34, 12.1, 33.36], [7.7, 9.37, 33.28], [3.18, 7.87, 33.31], [6.98, 11.74, 31.92], [2.48, 10.13, 31.97], [4.67, 11.01, 30.99], [4.04, 8.17, 30.99], [6.57, 9.06, 31.04], [8.38, 10.96, 43.44], [7.65, 13.28, 43.46], [1.61, 2.11, 42.36], [6.32, 1.18, 42.36], [3.99, 13.28, 42.37], [9.05, 12.5, 41.43], [3.28, 0.1, 41.43], [7.26, 2.81, 39.99], [0.66, 0.48, 39.99], [2.55, 2.42, 40.05], [5.37, 0.87, 40.05], [3.34, 0.14, 38.69], [8.99, 12.46, 38.69], [3.99, 13.28, 37.76], [6.29, 1.17, 37.67], [1.63, 2.12, 37.67], [7.65, 13.28, 36.67], [8.37, 10.95, 36.67], [5.32, 13.74, 35.67], [9.97, 12.81, 35.68], [7.61, 1.65, 35.61], [5.31, 0.84, 34.61], [2.61, 2.48, 34.64], [0.7, 0.49, 33.37], [7.25, 2.8, 33.33], [3.3, 0.08, 33.31], [9.07, 12.54, 33.3], [2.58, 2.44, 31.99], [5.36, 0.9, 31.9], [7.68, 1.56, 31.02], [2.71, 12.84, 31.05], [5.23, 13.64, 31.11]], "largest_force_eV_per_A": 0.126}, "notes_on_the_results": {"warnings": ["The Fermi level has reached r²SCAN's own conduction band, whose carriers hold it back, so the barriers are less sure. The edges are read just behind the relaxed atoms.", "A negative barrier's size isn't reliable, since the edges were corrected after the charge had settled, and the k-mesh misses the band's extremum. It means that there is little or no barrier, and that the other is about the gap.", "The joined cell has rearranged, moving an atom of Ag in AgInSe₂ by 1.4 Å, and another search could end elsewhere.", "The crystals have begun to react or mix, and the values include that. These atoms have lost at least half of their shortest bonds to their own crystal, and are bonded to the other: 1 In of AgInSe₂ (from Se to W)."]}, "run_times": ["structure search with the learned potential PET-MAD and D3 (184 atoms): 624 s on 16 vCPUs (AMD EPYC).", "r²SCAN+rVV10 potentials and edges of a bulk crystal in our DFT code (8 atoms): 7 s on 16 vCPUs (AMD EPYC).", "HSE06 band edges of a bulk crystal in our DFT code (8 atoms): 14 s on 16 vCPUs (AMD EPYC).", "r²SCAN+rVV10 relaxation of a slab in our DFT code, 7 runs (88 to 184 atoms): 99 to 1,240 s each on 16 vCPUs (AMD EPYC).", "r²SCAN+rVV10 single point of a slab in our DFT code, 3 runs (184 atoms): 354 to 484 s each on 60 vCPUs (Intel Xeon).", "r²SCAN+rVV10 single point of a slab in our DFT code, 4 runs (88 to 96 atoms): 113 to 200 s each on 16 vCPUs (AMD EPYC, Intel Xeon)."]}